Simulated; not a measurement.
{"title": "A radical breaks one of a surface atom's bonds (the etchant: F; the surface: 4H-SiC(000-1), with one F on each top C atom; the site: 1; the bond: to *Si (a back bond); the atom's end groups: F₃; the atom's bonds to the solid: 1; the atom that the radical attacks: the reacting one; the earlier steps: 2 × F₂)", "sort": "a radical breaks one of a surface atom's bonds", "series": [{"series": "A radical breaks one of a surface atom's bonds (the surface: 4H-SiC(000-1), with one F on each top C atom; the site: 1; the bond: to *Si (a back bond); the atom's end groups: F₃; the atom's bonds to the solid: 1; the atom that the radical attacks: the reacting one; the earlier steps: 2 × F₂)", "what_changes": "the etchant", "here": "F"}, {"series": "A radical breaks one of a surface atom's bonds (the etchant: F; the atom's end groups: F₃; the atom's bonds to the solid: 1; the atom that the radical attacks: the reacting one; the earlier steps: 2 × F₂; the kind of bond: one to the solid)", "what_changes": "the surface and its site", "here": "4H-SiC(000-1), with one F on each top C atom; site 1; (*Si)CF₃; bond to *Si (a back bond)"}, {"series": "A radical breaks one of a surface atom's bonds (the etchant: F; the surface: 4H-SiC(000-1), with one F on each top C atom; the site: 1; the atom's end groups at first: F; the atom that the radical attacks: the reacting one; the kind of bond: one to the solid; the earlier steps' gas: F₂)", "what_changes": "the number of earlier steps on that atom", "here": "2, (*Si)CF₃, bond to *Si (a back bond)"}], "method": "The structures were to be converged with r²SCAN+rVV10 on a slab, in VASP 6.6.1, after any search for them with a learned potential.", "no_result": "An earlier step's product didn't relax, or didn't hold together, in DFT. ", "run_times": ["r²SCAN+rVV10 relaxation in VASP, with the learned potential PET-MAD choosing the steps (120 atoms): 377 s on 16 vCPUs (AMD EPYC).", "r²SCAN+rVV10 single point in VASP, after a rough start in RPBE, 3 runs (120 to 122 atoms): 210 to 1,023 s each on 32 vCPUs (AMD EPYC).", "search for the lowest product with the learned potential PET-MAD and D3(BJ) (122 atoms): 343 s on 16 vCPUs (AMD EPYC).", "r²SCAN+rVV10 relaxation in VASP, with the learned potential PET-MAD choosing the steps, 2 runs (120 to 122 atoms): 251 to 548 s each on 32 vCPUs (AMD EPYC).", "r²SCAN+rVV10 relaxation of a molecule in VASP, with the learned potential PET-MAD choosing the steps (2 atoms): 123 s on 8 vCPUs (AMD EPYC).", "r²SCAN+rVV10 single point of a molecule in VASP, after a rough start in RPBE (2 atoms): 95 s on 8 vCPUs (AMD EPYC)."]}